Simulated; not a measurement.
{"reaction": "MoOF4 + SiH3NHSiH3 → MoO(N(SiH3)2)F3 + HF", "site": "SiH3NHSiH3 stands for an imide bridge. The surface is silicon nitride.", "what": "Exchange. It breaks Mo–F and H–N, and makes Mo–N and H–F.", "about": "In area-selective deposition, unwanted growth often starts at a few sites or flaws of the surface that should stay bare. This is one first reaction at such a site, of a precursor, a fragment of one, an inhibitor, a co-reactant or a by-product. The second reactant is a small molecule that stands for one site of a surface, and its other groups only cap the bonds that would go on into the solid. It's free in the gas, so it lacks the solid's stiffness, crowding and neighbouring sites, and a cap that bends round and binds can set a value or a trend. Each molecule is taken as a monomer, though some dimerise, as many of Al's do. The entropies and rates are those of two free molecules, so they don't give a chance of sticking to a surface. The reaction was listed by rule, so the same pair may react faster in another way, and its molecules may never have been made. A complex may be held by a cap, and needn't be the lowest. Formulas show which atoms were joined at the start, and no multiple bonds.", "method": {"program": "PySCF 2.15.1, in Gaussian basis sets with density fitting. Elements beyond Kr have scalar-relativistic core potentials, and lighter ones no relativity.", "search": "The learned potential OrbMol-v2 searched each molecule's shapes, conformers and spins. It sought the path from random guesses with the bonds half made, and by drawing the free molecules together, and followed each saddle down on both sides. Isomers of one complex are taken to interconvert freely.", "structures": "The lowest few forms of each molecule and the lowest path's saddles were relaxed in ωB97X-D3(BJ), in def2-TZVP with def2-SVP on C and H. So were that path's intermediates, and the reactants' complex and the deepest one where the potential binds them by over 34 kJ/mol, in one whole spin. That functional also gave the harmonic vibrations (by finite differences), the dipoles, the Mayer bond orders and the Hirshfeld charges, whose free atoms are spherical, spin-restricted Hartree–Fock ones. A structure that is marked as repeated is ωB97X-V's instead, as are its vibrations.", "energies": "Single points on those structures in def2-TZVPD, with no counterpoise correction. ωB97M-V is the main method, and each molecule has the spin that is lowest in it. Open shells are unrestricted, and so is a singlet saddle, pair's complex or molecule with a partly filled d shell, where ωB97X-D3(BJ) finds that lower. Those states were tested for stability only in that functional, from which the others start. The d⁰ molecules of Cr, Ru and Os were tested too, unless a doubt says otherwise, but are taken as open shells only where all four functionals prefer that by 8 kJ/mol or more, since exact exchange favours it. Other singlet molecules are restricted and untested. r²SCAN has no exact exchange, and usually puts barriers too low. Spin–orbit coupling is left out, but for the levels of free O, OH and halogen atoms, which are from separate first-order PBE0 runs in our DFT code.", "CCSD(T)": "On restricted Hartree–Fock orbitals with a frozen core, in def2-TZVPP, plus MP2's change on going to def2-QZVPP. It isn't extrapolated to a complete basis. Transition metals' outer s and p shells, and the d shells of Ga to Br and In to I, are correlated in these valence bases with no counterpoise correction, which overbinds their saddles and complexes (by up to 26 kJ/mol, or 39%, in a few tests in MP2).", "thermal_terms": "Ideal gases at 1 bar, of rigid rotors with unscaled harmonic vibrations, each in one conformer. The entropy of modes under about 100 cm⁻¹ is damped by Grimme's formula. All the methods share these terms.", "rates": "Transition-state theory from the free reactants over each saddle, with Eckart's tunnelling. That is in series with their meeting, as hard spheres 5 Å across, and with the products' parting, by detailed balance with such a meeting (or for a single product, with its falling apart at kT/h). They're forward rates, in the limit of high pressure, with any complex in a steady state. An error of 10 kJ/mol changes one eightfold at 300 °C. The shared entropies' error can be tenfold too, and isn't in the spread."}, "known_errors": ["Against measurements on small molecules, ωB97M-V missed three of our five marks. Its reaction enthalpies are off by 7 kJ/mol on average (8%) in 27 cases with no transition metal, which passed, and by 20 (24%) in 14 with one, which missed. Its 16 rates of abstraction are off threefold on average, which passed. Its 12 other rates are off twentyfold, and their changes between like cases by 106%, which missed. The worst are its only two of transition metals: Ti(NMe2)4 with NH3 is ten million times too slow, for no known reason, and Fe(CO)4 with H2, which changes spin, 20,000 times too fast. Its 20 activation energies are off by 7 kJ/mol (42%), which missed. In that order CCSD(T), which lacks that Ti case, is off by 6%, 16%, elevenfold, eightfold and 21%. Four more cases have no calculated rate. Nearly all the rates are of silanes and germanes, and none is of Mo, W, Ru, Rh or Ir, nor of an exchange between centres, a silylation, an addition to an oxo or a transfer of O.", "In 47 random cases with a rate, most of them small, a separate search from other random starts gave one over ten times higher in 1 (2%), by 300,000 times, and over ten times lower in 2.", "DFT refines only the potential's lowest saddle for a stage, unless that fails. ", "No site's model was checked against a measurement on a surface. So a small difference between two sites may be chance."], "molecules": {"MoOF4": {"spin": "singlet", "reacting_bonds": ["Mo–F 1.84 Å, order 0.90"], "charges_e": ["Mo +1.13"], "dipole_D": 0.24, "symmetry_number": 4}, "SiH3NHSiH3": {"spin": "singlet", "reacting_bonds": ["H–N 1.01 Å, order 0.91"], "dipole_D": 0.92, "symmetry_number": 2}, "MoO(N(SiH3)2)F3": {"spin": "singlet", "reacting_bonds": ["Mo–N 1.89 Å, order 1.11"], "charges_e": ["Mo +1.03"], "dipole_D": 4.35, "symmetry_number": 1}, "HF": {"spin": "singlet", "reacting_bonds": ["H–F 0.93 Å, order 0.97"], "dipole_D": 1.9, "symmetry_number": 1}}, "reaction_enthalpy_at_298_K_kJ_mol": {"ωB97M-V": 33.2, "PW6B95-D3(BJ)": 23.8, "PBE0-D3(BJ)": 24.1, "r²SCAN-D4": 37.2, "CCSD(T)": 15.1, "range": "22.1 kJ/mol, 83% of their mean size", "signs": "agree"}, "of_which_zero_point_kJ_mol": -6.0, "reaction_entropy_at_298_K_J_mol_K": -24.5, "ωB97M-V_reaction_free_energy_at_1_bar_kJ_mol": {"100 °C": 42.7, "200 °C": 45.4, "300 °C": 48.0, "400 °C": 50.5}, "paths": [{"whole_spin": "singlet", "tries": 128, "path": "The lowest found. A lower one may exist.", "stages": [{"repeated": "So it was repeated in ωB97X-V, which gave any structure and vibrations here. ", "saddle_between": "the reactants' complex and the products' complex, by descents on the potential, whose saddle is like this one", "imaginary_mode_cm-1": "733i", "enthalpy_over_the_free_reactants_at_298_K_kJ_mol": {"ωB97M-V": 38.3, "PW6B95-D3(BJ)": 40.7, "PBE0-D3(BJ)": 37.3, "r²SCAN-D4": 35.3, "CCSD(T)": 27.0, "range": "13.7 kJ/mol, 38% of their mean size", "signs": "agree"}, "of_which_zero_point_kJ_mol": -4.3, "entropy_at_298_K_J_mol_K": -187.3, "parting": ["Mo–F 2.26 Å, order 0.40", "H–N 1.32 Å, order 0.36"], "forming": ["Mo–N 2.11 Å, order 0.73", "H–F 1.14 Å, order 0.54"], "charge_on_the_first_reactants_atoms_e": -0.01, "structure_Å": "Mo 0.00 0.00 0.00; F -1.60 0.71 -0.50; F 0.89 1.25 -1.66; F 0.43 1.51 0.97; F -0.06 -1.25 -1.36; O -0.30 -1.01 1.26; Si 2.69 -1.68 -0.98; H 2.06 -2.86 -0.32; H 2.38 -1.66 -2.43; H 4.16 -1.73 -0.78; N 2.09 -0.18 -0.23; H 1.75 0.68 -1.17; Si 3.10 0.63 0.99; H 3.06 2.09 0.76; H 2.62 0.29 2.35; H 4.49 0.14 0.82"}], "lowest_complexes_found": [{"what": "the reactants' complex", "enthalpy_over_the_free_reactants_at_298_K_kJ_mol": {"ωB97M-V": -63.5, "PW6B95-D3(BJ)": -62.7, "PBE0-D3(BJ)": -57.8, "r²SCAN-D4": -59.1, "range": "5.7 kJ/mol, 9% of their mean size", "signs": "agree"}, "entropy_at_298_K_J_mol_K": -180.4, "parting": ["Mo–F 1.85 Å, order 0.90", "H–N 1.02 Å, order 0.89"], "forming": ["Mo–N 2.45 Å, order 0.35", "H–F 2.58 Å, order 0.00"], "charge_on_the_first_reactants_atoms_e": -0.08}]}], "rates": {"°C": [100, 200, 300, 400], "log10_rate_constant_cm3_per_molecule_and_s": {"ωB97M-V": [-21.4, -20.1, -19.1, -18.5], "PW6B95-D3(BJ)": [-21.7, -20.3, -19.4, -18.6], "PBE0-D3(BJ)": [-21.2, -19.9, -19.0, -18.4], "r²SCAN-D4": [-21.0, -19.7, -18.9, -18.2], "CCSD(T)": [-19.8, -18.8, -18.1, -17.6], "range": [1.9, 1.5, 1.3, 1.0]}, "ωB97M-V_log10_chance_per_collision": [-11.9, -10.6, -9.7, -9.1], "ωB97M-V_limited_at_300_°C_by": "a saddle", "ωB97M-V_tunnelling_factor_at_the_highest_saddle": [1.4, 1.3, 1.2, 1.1]}, "run_times": ["search over shapes, conformers and spins, with the learned potential OrbMol-v2, 4 runs (2 to 14 atoms): 12 to 45 s each on 4 vCPUs (AMD EPYC).", "ωB97X-D3(BJ) relaxations and vibrations, and single points in four functionals, in PySCF (6 atoms): 175 s on 8 vCPUs (AMD EPYC).", "ωB97X-D3(BJ) relaxations and vibrations, and single points in four functionals, in PySCF, 2 runs (2 to 10 atoms): 10 to 154 s each on 4 vCPUs (AMD EPYC, Intel Xeon).", "ωB97X-D3(BJ) relaxations and vibrations, and single points in four functionals, in PySCF (14 atoms): 879 s on 16 vCPUs (AMD EPYC).", "search for a reaction's path, with the learned potential OrbMol-v2, 2 runs (16 atoms): 417 to 434 s each on 16 vCPUs (AMD EPYC).", "ωB97X-D3(BJ) saddle search and vibrations, and single points in four functionals, in PySCF (16 atoms): 1,399 s on 16 vCPUs (Intel Xeon).", "ωB97X-V saddle search and vibrations, and single points in four functionals, in PySCF (16 atoms): 948 s on 32 vCPUs (AMD EPYC).", "ωB97X-D3(BJ) relaxation of a complex, its vibrations, and single points in four functionals, in PySCF (16 atoms): 1,250 s on 16 vCPUs (Intel Xeon).", "CCSD(T) in a triple-zeta basis, and MP2 in that and a quadruple-zeta one, in PySCF, 2 runs (14 to 16 atoms): 3,097 to 6,751 s each on 32 vCPUs (AMD EPYC).", "CCSD(T) in a triple-zeta basis, and MP2 in that and a quadruple-zeta one, in PySCF, 2 runs (6 to 10 atoms): 98 to 485 s each on 8 vCPUs (AMD EPYC).", "CCSD(T) in a triple-zeta basis, and MP2 in that and a quadruple-zeta one, in PySCF (2 atoms): 4 s on 4 vCPUs (AMD EPYC)."]}